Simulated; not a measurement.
{"material": "Fm-3m Ca(100) on P2₁/c As₂S₃(010)", "family": "metals on semiconductors and insulators", "design": {"substrate": "As2S3", "film": "Ca", "fit": 1}, "method": "Our DFT code. r²SCAN+rVV10 with PAW at 480 eV and a dipole correction, on two stoichiometric slabs that meet at one interface, in vacuum. A metal's slab is about 12 Å thick, and another's about 18 to 22 Å, or less in the densest crystals. The learned potential PET-MAD, with D3, thins the strained film, relaxes each slab's far face, and searches the placings of a few stored endings. It moves a magnetic metal, and some other magnets, only as a whole, and those thin as a usual metal does. For up to three pairs of endings, DFT then relaxes up to 6 Å on each side of the interface, with the rest of the film rigid, and the same atoms of each slab alone. The values are those of the pair with the highest work of separation less the cost of its two cuts, which is the potential's less what the bare slabs gain in DFT. Band edges are the unstrained bulk crystals' in HSE06, plus spin–orbit shifts from r²SCAN in VASP where an element is as heavy as Cu (in a magnet, only with Se, Br, Te or I). They are lined up by the atoms' potentials in each slab's middle, and followed to the interface along any field there. Where a metal's carriers enter r²SCAN's own bands, they are read just behind the relaxed atoms. The crystals were relaxed once beforehand in VASP's r²SCAN+rVV10, and PET-MAD ranked their faces.", "check_against_measurements": {"summary": "The barriers were compared with published measurements on 249 pairs, whatever face was measured and with a pair's two barriers related by its measured gap, and were 0.45 eV off for electrons and 0.53 for holes (root mean square), with the largest misses on wide gaps. Their differences between two substrates under one metal beat predicting none, though for electrons only narrowly without the gaps of over 5 eV, but those between two metals on one substrate didn't: they were 0.44 eV off against 0.38, though 70% of those measured at 0.2 eV or more had the right sign. The works were compared with those of 62 pairs, mostly from liquid drops on ceramics or glass and then raised by 28% (the median by which the solid metals' calculated surface energies exceed their liquids' measured surface tensions), and were 0.76 J/m² too high on average, most of all on nitrides, SiC and diamond, and their differences were worse than predicting none (1.04 against 0.54 J/m²). The dipole is unchecked. Where two metals' barriers were calculated to differ by 0.65 eV or more, the measured difference was typically a third of that, so a ranking of metals is the calculation's, and may not hold in real contacts. The 25 electron barriers that were calculated at 0.6 eV or less, with 1.5 eV or more for holes, were 0.5 eV too low on average. About a fifth of the library was added after this comparison: most of its magnets, ordered alloys and semimetals, every crystal of over 24 atoms, and those with Pr, Nd or a noble gas. Eleven electron barriers with those metals, seven of them Cr's, were then 0.77 eV off, or 0.43 without Cr on BN, which was 2.2 eV too low. Three more were stopped unfinished.", "properties": {"electron barrier": {"bar": "missed, with an error in a change of substrate of 0.63 eV, against a bar of 0.40 and 1.31 for predicting no change", "least_change_taken_as_resolved": "0.65 eV"}, "hole barrier": {"bar": "missed, with an error in a change of substrate of 0.80 eV, against a bar of 0.40 and 1.71 for predicting no change", "least_change_taken_as_resolved": "0.8 eV"}}, "failed": {"a barrier's change between two metals on one substrate": "an error of 0.44 eV, against a bar of 0.40 and 0.38 for predicting no change", "work of separation": "an error in a change of 1.04 J/m², against a bar of 0.45 and 0.54 for predicting no change"}}, "known_limit": "Against measurements of liquid metals on crystals with a gap, this method's works of separation did worse than predicting no change. They are those of ideal, clean faces, and can be many times the measured ones, above all on diamond, SiC and nitrides.", "no_result": "In the learned potential PET-MAD the two crystals' atoms mix at once, so the search found no abrupt interface.", "run_times": ["r²SCAN+rVV10 potentials and edges of a bulk crystal in our DFT code (20 atoms): 8 s on 16 vCPUs (AMD EPYC).", "HSE06 band edges of a bulk crystal in our DFT code (20 atoms): 20 s on 16 vCPUs (AMD EPYC)."]}